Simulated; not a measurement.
{"formula": "SrRh2Ga", "space_group": "R-3m", "property": "orbital make-up of the electronic states", "method": {"name": "r²SCAN, with Löwdin's projections of the states", "program": "our DFT code", "known_error": "In our tests on 61 crystals, our DFT code and VASP agreed within 0.05 eV on a centre and 1 point on a share nine times in ten, but another choice of orbitals often changes a share by 10 to 60% of itself, and typically moves a centre by 0.1 eV, or by 0.3 for an early metal's d and 0.7 for a metal's p."}, "notes": ["Our DFT code projects the states on free atoms' orbitals, made orthogonal by Löwdin's method, and our own script averages over energy, so counts and shares are approximate.", "A shell's centre is the mean energy of the middle 80% of its filled states, over all its element's atoms, and its marks are the means around their 10% and 90% points. Its count includes its share of the bonds, so a formally empty shell has one too.", "Energies are from the Fermi level, and states are counted down to −12 eV, or −17 for Ga 4s and Ga 4p. A shell may have gaps between its marks, so its centre is a mean and needn't be a level. Weight in a distant band can pull a mark far out, and the centre too.", "Densities of states are of both spins, and are converged to about 5%, except beside narrow peaks and in dips. Those at the Fermi level are averaged over about 0.1 eV, so beside a steep edge they take in its tail.", "The rest of the states lies in shells that aren't named, such as most elements' outer s, or in no orbital, as between the atoms. Most metals' empty p shells aren't projected on, so their neighbours' counts and shares take in part of that weight.", "The empty d shell of Sr is projected on for the shares, and not for the counts.", "The d shell of Sr is wide enough to take in part of the neighbours' states, so its weight at the Fermi level can be too high."], "values": {"filled_shells": {"Rh 4d": {"electrons_per_atom": 8.6, "centre_eV": -1.95, "lower_mark_eV": -3.6, "upper_mark_eV": -0.6}, "Ga 4s": {"electrons_per_atom": 1.2, "centre_eV": -6.75, "lower_mark_eV": -8.1, "upper_mark_eV": -2.5}, "Ga 4p": {"electrons_per_atom": 2.1, "centre_eV": -2.98, "lower_mark_eV": -4.9, "upper_mark_eV": -0.9}}, "states_at_the_fermi_level_per_eV_per_atom": 0.5, "mean_states_per_eV_per_atom_in_ranges_from_the_fermi_level": {"−1.5 to 0 eV": 1.22, "−0.3 to 0 eV": 0.54, "0 to 0.3 eV": 0.51, "0 to 1.5 eV": 0.41}, "shares_at_the_fermi_level_percent": {"Rh 4d": 59, "Ga 4p": 16, "Sr 4d": 12, "Ga 4s": 3, "the rest": 10}, "states_at_the_fermi_level_per_eV_per_atom_of_its_element": {"Sr 4d": 0.25, "Rh 4d": 0.6, "Ga 4s": 0.06, "Ga 4p": 0.33}}, "structure": {"cell": {"a": 5.66, "c": 23.833}, "sites": [["Sr", "3a", 0, 0, 0], ["Sr", "6c", 0, 0, 0.1391], ["Rh", "18h", 0.1662, 0.8338, 0.4132], ["Ga", "3b", 0, 0, 0.5], ["Ga", "6c", 0, 0, 0.3333]], "relaxed_in": "r²SCAN", "starting_structure": "a guess, made by putting other elements into another crystal's structure, and relaxing or resizing it with learned potentials"}, "ground_state": {"method": "r²SCAN", "program": "our DFT code", "energy_above_hull_meV_per_atom": 4, "magnetic_order": "none"}, "notes_on_the_results": {"notes": ["Within 1.5 eV of the Fermi level the density of states, per eV and atom and averaged over about 0.1 eV, is highest (1.95) at −0.80 eV. Within 1.5 eV of the Fermi level it is lowest (0.37) at +0.45 eV."]}, "run_times": {"this_property": ["Our DFT code, r²SCAN single point with density of states, 2 runs (12 atoms, 8×8×8 k-mesh, 14×14×14 k-mesh for the density of states): 40 to 53 s each on 16 vCPUs (AMD EPYC).", "Of these, the runs added for the analysis of the shells (methods run: r²SCAN) used 14 vCPU-minutes.", "Of these, the runs added for the analysis of the Fermi level (methods run: r²SCAN) used 11 vCPU-minutes.", "A calculation may also rest on runs that weren't added for it."]}}